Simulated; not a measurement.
{"formula": "LaZn3As3", "space_group": "R-3", "property": "elastic stiffness", "method": {"name": "r²SCAN, from the stresses under strains of about 1% with the atoms relaxed, at 0 K", "program": "dft", "known_error": "In our tests of r²SCAN on semiconductors and insulators without moments, the bulk modulus was typically 6% from the measured one (167 crystals), and the shear modulus 4%, mostly too high (57)."}, "notes": ["The constants are the independent ones, in Voigt's notation, with x along a and y in the plane of a and b.", "The first three moduli are a polycrystal's, as Hill's means of Reuss's and Voigt's bounds, and they give the sound speeds and the Debye temperature. The hydrostatic bulk modulus is a single crystal's, in the limit of zero pressure. The minimum conductivity is Cahill's estimate of what vibrations alone would carry in the same solid fully disordered, at high temperature, and isn't the crystal's.", "An elastically stable crystal can still have unstable vibrations."], "values": {"bulk_modulus_GPa": 63.1, "shear_modulus_GPa": 35.9, "young_modulus_GPa": 90.6, "poisson_ratio": 0.26, "elastically_stable": true, "elastic_constants_GPa": {"C11": 125, "C12": 36.4, "C13": 33.1, "C33": 114, "C44": 28.0, "C14": 1.3, "C15": -7.1}, "density_g_per_cm3": 5.85, "hydrostatic_bulk_modulus_GPa": 63.0, "bulk_modulus_bounds_GPa": [63.0, 63.2], "shear_modulus_bounds_GPa": [34.4, 37.4], "universal_anisotropy_index": 0.43, "bulk_over_shear_modulus": 1.76, "young_moduli_along_x_y_z_GPa": [106, 106, 100], "linear_compressibilities_along_x_y_z_per_TPa": [5.0, 5.0, 5.87], "longitudinal_sound_speed_km_per_s": 4.36, "transverse_sound_speed_km_per_s": 2.48, "mean_sound_speed_km_per_s": 2.76, "debye_temperature_K": 290, "minimum_lattice_thermal_conductivity_W_per_m_K": 0.65}, "structure": {"cell": {"a": 7.203, "c": 21.233}, "sites": [["La", "6c", 0, 0, 0.1663], ["Zn", "18f", 0.0019, 0.3317, 0.9566], ["As", "18f", 0.0029, 0.3371, 0.079]], "relaxed_in": "r²SCAN", "starting_structure": "a guess, made by putting other elements into another crystal's structure, and relaxing or resizing it with learned potentials"}, "ground_state": {"method": "r²SCAN", "program": "dft", "energy_above_hull_meV_per_atom": 0, "magnetic_order": "none"}, "notes_on_the_results": {"notes": ["The remaining notes are on the crystal's structure and ground state.", "At its size, the gap in r²SCAN is typically 20 to 40% too narrow, by our tests, and can be under half the real one."]}, "run_times": {"this_property": ["r²SCAN relaxation in a fixed cell for the elastic constants, 5 runs (14 atoms, 4×4×4 k-mesh): from 12 s (3 steps) to 30 s (4 steps) on 16 vCPUs (Intel Xeon), summing to 1.8 min."]}}